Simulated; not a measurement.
{"series": "Adsorption of the hydrides of Si, P, S and Cl on bare rutile GeO₂(110)", "what_changes": "the element", "about": "These values are gathered from the members' own records, and the series may have further members that aren't given here. A pair of members is compared in the methods that have both. The methods disagree on it if two put it in opposite orders, each by more than any stated margin, and it's otherwise too close to tell if one is within that margin. Signs are counted likewise. A percentage is null where the mean size is within the margin. Agreement between methods doesn't show that they're right.", "quantities": [{"quantity": "adsorption energy, in eV", "methods_and_checks": ["Plane-wave PAW DFT, with one adsorbate in a periodic slab's cell. A learned potential proposed the poses, r²SCAN+rVV10 relaxed the best, and the other functionals took its lowest structure, which they relaxed again on metals and left as it was elsewhere, so another form may be lower in them. Each value is for the lowest structure found in which the adsorbate stays whole, counted from the clean slab and the free adsorbate, and is negative for binding. A member that reacted in every start, or in effect in its lowest structure, is missing. Reactions weren't searched for and no barrier was calculated, so a member with no remark on a lower product may be only metastable too. Members can also differ in their cell, as each one's coverage shows, and unlike surfaces in their slab's thickness and in how fully they're ended."], "members": [{"member": "SiH4", "note": "0.9 per nm²; H partly bonded to the surface's Ge at 2.02 Å; the search also met a lower product of a reaction, at -1.92 eV in r²SCAN+rVV10; its class is unchecked against measurements", "r²SCAN+rVV10": -0.52, "rev-vdW-DF2": -0.43, "RPBE-D3": -0.36, "HSE06-D3": -0.57, "ωB97M-V": -0.54}, {"member": "PH3", "note": "0.9 per nm²; P bonded to the surface's Ge at 2.47 Å; its class is unchecked against measurements", "r²SCAN+rVV10": -1.2, "rev-vdW-DF2": -1.03, "RPBE-D3": -0.95, "HSE06-D3": -1.28, "ωB97M-V": -1.16}], "agreement": {"margin": 0.05, "all methods": {"on_each_member's_sign": {"agree": 2, "disagree": 0}, "on_each_pair's_order": {"agree": 1, "disagree": 0}}, "rev-vdW-DF2 against r²SCAN+rVV10": {"on_each_member's_sign": {"agree": 2, "disagree": 0}, "on_each_pair's_order": {"agree": 1, "disagree": 0}, "mean_difference": 0.13, "mean_absolute_difference_as_percent_of_the_mean_size": 15.1, "mean_absolute_difference_in_changes_between_members_as_percent_of_their_mean_size": 11.8}, "RPBE-D3 against r²SCAN+rVV10": {"on_each_member's_sign": {"agree": 2, "disagree": 0}, "on_each_pair's_order": {"agree": 1, "disagree": 0}, "mean_difference": 0.205, "mean_absolute_difference_as_percent_of_the_mean_size": 23.8, "mean_absolute_difference_in_changes_between_members_as_percent_of_their_mean_size": 13.2}, "HSE06-D3 against r²SCAN+rVV10": {"on_each_member's_sign": {"agree": 2, "disagree": 0}, "on_each_pair's_order": {"agree": 1, "disagree": 0}, "mean_difference": -0.065, "mean_absolute_difference_as_percent_of_the_mean_size": 7.6, "mean_absolute_difference_in_changes_between_members_as_percent_of_their_mean_size": 4.4}, "ωB97M-V against r²SCAN+rVV10": {"on_each_member's_sign": {"agree": 2, "disagree": 0}, "on_each_pair's_order": {"agree": 1, "disagree": 0}, "mean_difference": 0.01, "mean_absolute_difference_as_percent_of_the_mean_size": 3.5, "mean_absolute_difference_in_changes_between_members_as_percent_of_their_mean_size": 8.8}}}]}